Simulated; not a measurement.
{"material": "Fm-3m PtSn₂(111) on Cmc2₁ Ca₃Ti₂O₇(100)", "family": "metals on semiconductors and insulators", "design": {"substrate": "Ca3Ti2O7", "film": "PtSn2", "fit": 1}, "method": "One abrupt interface between two stoichiometric slabs in vacuum, at 0 K, with the film strained to the substrate. Indices are on the axes of each space group's standard setting. Each crystal was relaxed beforehand in r²SCAN+rVV10 in VASP. The learned potential PET-MAD ranked its faces and endings, and with D3 chose the arrangement, and but for magnetic metals and some other magnets set the film's thinning and inner displacements and each slab's far face, which DFT holds as they are. r²SCAN+rVV10 in our DFT code (PAW, 480 eV, dipole correction) relaxed up to 6 Å on each side of the interface, and the same atoms of each slab alone, for up to three pairs of endings. The values are those of the pair with the highest work of separation less the cost of its two cuts, which is the potential's less what the bare slabs gain in DFT. Band edges are those of the unstrained bulk crystals in HSE06, plus any spin–orbit shift from r²SCAN in VASP, lined up by the atoms' potentials in each slab's middle, and followed to the interface along any field there.", "check_against_measurements": {"summary": "The barriers were compared with published measurements on 249 pairs, whatever face was measured and with a pair's two barriers related by its measured gap, and were 0.45 eV off for electrons and 0.53 for holes (root mean square), with the largest misses on wide gaps. Their differences between two substrates under one metal beat predicting none, though for electrons only narrowly without the gaps of over 5 eV, but those between two metals on one substrate didn't: they were 0.44 eV off against 0.38, though 70% of those measured at 0.2 eV or more had the right sign. The works were compared with those of 62 pairs, mostly from liquid drops on ceramics or glass and then raised by 28% (the median by which the solid metals' calculated surface energies exceed their liquids' measured surface tensions), and were 0.76 J/m² too high on average, most of all on nitrides, SiC and diamond, and their differences were worse than predicting none (1.04 against 0.54 J/m²). The dipole is unchecked. Where two metals' barriers were calculated to differ by 0.65 eV or more, the measured difference was typically a third of that, so a ranking of metals is the calculation's, and may not hold in real contacts. The 25 electron barriers that were calculated at 0.6 eV or less, with 1.5 eV or more for holes, were 0.5 eV too low on average. About a fifth of the library was added after this comparison: most of its magnets, ordered alloys and semimetals, every crystal of over 24 atoms, and those with Pr, Nd or a noble gas. Eleven electron barriers with those metals, seven of them Cr's, were then 0.77 eV off, or 0.43 without Cr on BN, which was 2.2 eV too low. Three more were stopped unfinished.", "properties": {"electron barrier": {"bar": "missed, with an error in a change of substrate of 0.63 eV, against a bar of 0.40 and 1.31 for predicting no change", "least_change_taken_as_resolved": "0.65 eV"}, "hole barrier": {"bar": "missed, with an error in a change of substrate of 0.80 eV, against a bar of 0.40 and 1.71 for predicting no change", "least_change_taken_as_resolved": "0.8 eV"}}, "failed": {"a barrier's change between two metals on one substrate": "an error of 0.44 eV, against a bar of 0.40 and 0.38 for predicting no change", "work of separation": "an error in a change of 1.04 J/m², against a bar of 0.45 and 0.54 for predicting no change"}}, "known_limit": "Against measurements of liquid metals on crystals with a gap, this method's works of separation did worse than predicting no change. They are those of ideal, clean faces, and can be many times the measured ones, above all on diamond, SiC and nitrides. Our DFT code often warns that a k-mesh, which is shifted off Γ, lacks the crystal's symmetry. For 107 bulk crystals with that warning, the HSE06 gaps were within 0.1 eV of VASP's. Its effect on the slabs is untested.", "warnings": ["Nothing tests how far the two crystals would react in time, or whether this interface could be grown. Other faces, endings or oxygen contents can give very different values."], "caution": "Some of these results are doubtful; see the notes after them.", "substrate": {"formula": "Ca3Ti2O7", "space_group": "Cmc2_1", "lattice_lengths_A": [19.41, 5.4, 5.436], "face": "(100)", "cells_in_the_ending": 1, "outer_planes_before_relaxing": "Ca₂O₂, Ti₂O₂ at 1.8 Å, O₂ at 2.2 Å", "on_the_relaxed_bare_face": "each element's outermost atom lies at a depth of 0.0 Å for O, 0.2 Å for Ca and 1.9 Å for Ti", "hse06_gap_eV": 4.03, "r2scan_rvv10_gap_without_spin_orbit_coupling_eV": 2.87, "spin_orbit_coupling_included": false, "bare_ionisation_energy_eV": 5.39, "bare_electron_affinity_eV": 1.36}, "film": {"formula": "PtSn2", "space_group": "Fm-3m", "lattice_lengths_A": [6.455, 6.455, 6.455], "face": "(111)", "cells_in_the_ending": 1, "outer_planes_before_relaxing": "Sn, Pt at 0.9 Å, Sn at 1.9 Å", "on_the_relaxed_bare_face": "each element's outermost atom lies at a depth of 0.0 Å for Sn and 1.1 Å for Pt", "note": "The lattice lengths are the unstrained crystal's, and the bare levels the strained film's.", "bare_work_function_eV": 4.32}, "fit": "5 cells of PtSn₂(111) on 3 of Ca₃Ti₂O₇(100), with [1-21] along [011], in 88.1 Å² and 204 atoms; the film is strained by +0.7% and −3.1% in the plane and +1.7% along its normal", "values": {"electron_barrier_eV": 0.52, "hole_barrier_eV": 3.52, "work_of_separation_J_per_m2": 0.8, "shortest_distance_across_A": 2.21, "interface_dipole_eV": 2.44}, "standard_errors": {"electron_barrier_eV": 0.2, "hole_barrier_eV": 0.2, "interface_dipole_eV": 0.2}, "definitions": {"electron_barrier_eV": "The substrate's conduction edge less the Fermi level.", "hole_barrier_eV": "The Fermi level less the substrate's valence edge.", "work_of_separation_J_per_m2": "The energy to part the interface into two relaxed slabs, with the film still strained.", "shortest_distance_across_A": "The shortest distance between an atom of the substrate and one of the film.", "interface_dipole_eV": "How far joining raises the film's levels against the substrate's, from where a common vacuum level puts them.", "standard_errors": "Rough allowances for tied endings, a field in a slab, charge in r²SCAN's bands or a semimetal's gap on the k-mesh. They aren't statistical, and leave out the method's own error."}, "search": ["the learned potential PET-MAD, with D3's dispersion, relaxed 32 placings, and has a work of separation of 0.95 J/m² for this one", "Ca₃Ti₂O₇ ends, before relaxing and in one cell of its face, in Ca₂O₂, Ti₂O₂ at 1.8 Å, O₂ at 2.2 Å", "PtSn₂ ends, before relaxing and in one cell of its face, in Sn, Pt at 0.9 Å, Sn at 1.9 Å"], "other_endings": [], "bonding": "shortest distance across 2.21 Å (Sn–O, the film's atom first); contacts within 1.17 times their covalent radii and 0.7 Å of both atoms' shortest: Sn–O 4.5 per nm² at 2.21–2.39 Å, Sn–Ca 2.3 per nm² at 3.13–3.26 Å, Pt–Ca 3.4 per nm² at 3.33–3.44 Å", "structure": {"cell_A": [[5.4, 5.436, 0.0], [-10.799, 5.436, 0.0], [0.0, 0.0, 46.08]], "symbols": "O O Ca Ca O O Ti Ti O O Ca Ca O O O O Ti Ti O O Ca Ca O O O O Ca Ca O O Ti Ti O O Ca Ca O O O O Ti Ti O O Ca Ca O O O O Ca Ca O O Ti Ti O O Ca Ca O O O O Ti Ti O O Ca Ca O O O O Ca Ca O O Ti Ti O O Ca Ca O O O O Ti Ti O O Ca Ca O O O O Ca Ca O O Ti Ti O O Ca Ca O O O O Ti Ti O O Ca Ca O O O O Ca Ca O O Ti Ti O O Ca Ca O O O O Ti Ti O O Ca Ca O O Sn Pt Sn Sn Pt Sn Sn Pt Sn Sn Pt Sn Sn Pt Sn Sn Pt Sn Sn Pt Sn Sn Pt Sn Sn Pt Sn Sn Pt Sn Sn Pt Sn Sn Pt Sn Sn Pt Sn Sn Pt Sn Sn Pt Sn Sn Pt Sn Sn Pt Sn Sn Pt Sn Sn Pt Sn Sn Pt Sn", "substrate_atoms": 144, "positions_from_the_learned_potential_A": [[-3.7, 8.22, 6.62], [-1.69, 5.5, 6.62], [-3.94, 5.89, 6.83], [-1.45, 8.62, 6.83], [-5.15, 9.96, 8.24], [-0.25, 7.24, 8.24], [-4.05, 8.41, 8.47], [-1.35, 5.7, 8.48], [-2.94, 6.73, 8.78], [-7.85, 4.01, 8.78], [-1.36, 8.17, 10.44], [-4.04, 5.44, 10.44], [-0.97, 5.73, 10.42], [-4.43, 8.44, 10.42], [-7.89, 4.06, 12.05], [-2.91, 6.78, 12.05], [-1.35, 5.66, 12.34], [-4.05, 8.38, 12.34], [-0.21, 7.2, 12.58], [-5.19, 9.92, 12.58], [-1.39, 8.56, 14.06], [-4.01, 5.84, 14.06], [-1.69, 5.54, 14.25], [-3.71, 8.26, 14.25], [-1.01, 8.26, 16.28], [-4.39, 5.54, 16.28], [-1.31, 5.84, 16.48], [-4.09, 8.56, 16.48], [-7.89, 4.49, 17.95], [-2.91, 7.2, 17.95], [-1.35, 8.38, 18.19], [-4.05, 5.66, 18.19], [-0.21, 6.78, 18.48], [-5.19, 9.5, 18.48], [-4.01, 8.21, 20.08], [-1.33, 5.45, 20.09], [-3.67, 5.72, 20.14], [-1.71, 8.45, 20.11], [-5.19, 9.43, 21.7], [-0.22, 6.73, 21.71], [-4.03, 5.69, 22.01], [-1.36, 8.41, 22.09], [-2.95, 7.22, 22.27], [-7.88, 4.5, 22.32], [-4.14, 8.54, 23.8], [-1.28, 5.83, 23.77], [-4.37, 5.6, 24.02], [-0.98, 8.13, 23.85], [1.7, 2.78, 6.62], [-7.09, 5.5, 6.62], [-9.34, 5.89, 6.83], [-6.85, 8.62, 6.83], [0.25, 4.52, 8.24], [-5.65, 7.24, 8.24], [1.35, 2.98, 8.47], [-6.75, 5.7, 8.48], [-8.34, 6.73, 8.78], [2.95, 4.01, 8.78], [-6.76, 8.17, 10.44], [-9.44, 5.44, 10.44], [-6.37, 5.73, 10.42], [0.97, 3.01, 10.42], [2.91, 4.06, 12.05], [-8.31, 6.78, 12.05], [-6.75, 5.66, 12.34], [1.35, 2.95, 12.34], [-5.61, 7.2, 12.58], [0.21, 4.49, 12.58], [-6.79, 8.56, 14.06], [-9.41, 5.84, 14.06], [-7.09, 5.54, 14.25], [1.69, 2.82, 14.25], [-6.41, 8.26, 16.28], [-9.79, 5.54, 16.28], [-6.71, 5.84, 16.48], [1.31, 3.12, 16.48], [2.91, 4.49, 17.95], [-8.31, 7.2, 17.95], [-6.75, 8.38, 18.19], [-9.45, 5.66, 18.19], [-5.61, 6.78, 18.48], [0.21, 4.06, 18.48], [1.29, 2.68, 20.11], [-6.76, 5.44, 20.11], [-9.08, 5.71, 20.1], [-7.17, 8.42, 20.13], [0.23, 4.04, 21.79], [-5.64, 6.75, 21.82], [-9.48, 5.66, 22.1], [-6.76, 8.41, 21.96], [-8.33, 7.2, 22.31], [2.92, 4.49, 22.28], [1.42, 3.2, 23.75], [-6.72, 5.93, 23.77], [-9.93, 5.44, 23.84], [-6.48, 8.33, 23.99], [-3.7, 2.78, 6.62], [3.7, 5.5, 6.62], [1.46, 5.89, 6.83], [-1.45, 3.18, 6.83], [-5.15, 4.52, 8.24], [-0.25, 1.8, 8.24], [-4.05, 2.98, 8.47], [4.05, 5.7, 8.48], [2.46, 6.73, 8.78], [-2.45, 4.01, 8.78], [-1.36, 2.73, 10.44], [1.36, 5.44, 10.44], [4.43, 5.73, 10.42], [-4.43, 3.01, 10.42], [-2.49, 4.06, 12.05], [2.49, 6.78, 12.05], [4.05, 5.66, 12.34], [-4.05, 2.95, 12.34], [-0.21, 1.77, 12.58], [-5.19, 4.49, 12.58], [-1.39, 3.12, 14.06], [1.39, 5.84, 14.06], [3.71, 5.54, 14.25], [-3.71, 2.82, 14.25], [-1.01, 2.82, 16.28], [1.01, 5.54, 16.28], [4.09, 5.84, 16.48], [-4.09, 3.12, 16.48], [-2.49, 4.49, 17.95], [-2.91, 1.77, 17.95], [-1.35, 2.95, 18.19], [1.35, 5.66, 18.19], [-0.21, 1.34, 18.48], [-5.19, 4.06, 18.48], [-4.1, 2.74, 20.11], [4.08, 5.44, 20.08], [1.75, 5.75, 20.13], [-1.74, 3.04, 20.15], [-5.16, 4.05, 21.8], [-0.26, 1.32, 21.7], [1.34, 5.72, 22.01], [-1.33, 2.94, 22.04], [-2.93, 1.8, 22.35], [-2.48, 4.48, 22.37], [-4.15, 3.22, 23.77], [4.03, 5.84, 23.79], [1.01, 5.55, 23.95], [-0.86, 2.72, 23.98], [-5.01, 10.65, 39.46], [-8.6, 7.04, 38.34], [-7.86, 4.53, 37.52], [-8.61, 7.02, 35.61], [-7.89, 4.5, 34.67], [-10.39, 5.24, 33.69], [-7.9, 4.48, 31.84], [-5.0, 10.65, 30.89], [-8.62, 7.07, 29.91], [-4.97, 10.64, 28.04], [-8.65, 7.1, 27.05], [-7.9, 4.45, 26.27], [-1.77, 7.39, 39.46], [-5.36, 3.78, 38.34], [0.78, 6.7, 37.52], [-5.37, 3.76, 35.61], [0.75, 6.67, 34.67], [-1.75, 7.41, 33.69], [0.74, 6.65, 31.84], [-1.77, 7.4, 30.9], [-5.35, 3.77, 29.95], [-1.78, 7.38, 28.06], [-5.34, 3.75, 27.19], [0.87, 6.44, 26.09], [-6.09, 6.3, 39.46], [-4.28, 8.12, 38.34], [-3.54, 5.61, 37.52], [-4.29, 8.1, 35.61], [-3.57, 5.58, 34.67], [-6.07, 6.33, 33.69], [-3.58, 5.57, 31.84], [-6.09, 6.3, 30.89], [-4.27, 8.14, 29.92], [-6.18, 6.26, 28.09], [-4.32, 8.07, 27.15], [-3.72, 5.62, 26.13], [1.47, 4.12, 39.46], [3.28, 5.95, 38.34], [-6.78, 8.88, 37.52], [3.26, 5.93, 35.61], [-6.81, 8.85, 34.67], [1.49, 4.15, 33.69], [-6.82, 8.83, 31.84], [1.47, 4.15, 30.89], [3.3, 5.95, 29.89], [1.45, 4.12, 28.08], [3.34, 5.87, 27.05], [-6.75, 8.76, 26.12], [-2.85, 3.04, 39.46], [-1.04, 4.86, 38.34], [-0.3, 2.35, 37.52], [-1.05, 4.84, 35.61], [-0.33, 2.32, 34.67], [-2.83, 3.07, 33.69], [-0.34, 2.3, 31.84], [-2.84, 3.04, 30.9], [-1.05, 4.88, 29.9], [-2.88, 2.99, 28.09], [-1.13, 4.89, 27.09], [-0.48, 2.43, 26.16]], "relaxed_positions_A": [[-3.7, 8.22, 6.62], [-1.69, 5.5, 6.62], [-3.94, 5.89, 6.83], [-1.45, 8.62, 6.83], [-5.15, 9.96, 8.24], [-0.25, 7.24, 8.24], [-4.05, 8.41, 8.47], [-1.35, 5.7, 8.48], [-2.94, 6.73, 8.78], [-7.85, 4.01, 8.78], [-1.36, 8.17, 10.44], [-4.04, 5.44, 10.44], [-0.97, 5.73, 10.42], [-4.43, 8.44, 10.42], [-7.89, 4.06, 12.05], [-2.91, 6.78, 12.05], [-1.35, 5.66, 12.34], [-4.05, 8.38, 12.34], [-0.21, 7.2, 12.58], [-5.19, 9.92, 12.58], [-1.39, 8.56, 14.06], [-4.01, 5.84, 14.06], [-1.69, 5.54, 14.25], [-3.71, 8.26, 14.25], [-1.01, 8.26, 16.28], [-4.39, 5.54, 16.28], [-1.31, 5.84, 16.48], [-4.09, 8.56, 16.48], [-7.89, 4.49, 17.95], [-2.91, 7.2, 17.95], [-1.35, 8.38, 18.19], [-4.05, 5.66, 18.19], [-0.21, 6.78, 18.48], [-5.19, 9.5, 18.48], [-4.02, 8.19, 20.1], [-1.32, 5.44, 20.1], [-3.66, 5.72, 20.13], [-1.71, 8.44, 20.09], [-5.19, 9.43, 21.69], [-0.22, 6.74, 21.7], [-4.02, 5.69, 22.02], [-1.35, 8.4, 22.09], [-2.96, 7.24, 22.27], [-7.87, 4.51, 22.3], [-4.14, 8.55, 23.81], [-1.26, 5.83, 23.77], [-4.39, 5.6, 23.99], [-0.97, 8.13, 23.84], [1.7, 2.78, 6.62], [-7.09, 5.5, 6.62], [-9.34, 5.89, 6.83], [-6.85, 8.62, 6.83], [0.25, 4.52, 8.24], [-5.65, 7.24, 8.24], [1.35, 2.98, 8.47], [-6.75, 5.7, 8.48], [-8.34, 6.73, 8.78], [2.95, 4.01, 8.78], [-6.76, 8.17, 10.44], [-9.44, 5.44, 10.44], [-6.37, 5.73, 10.42], [0.97, 3.01, 10.42], [2.91, 4.06, 12.05], [-8.31, 6.78, 12.05], [-6.75, 5.66, 12.34], [1.35, 2.95, 12.34], [-5.61, 7.2, 12.58], [0.21, 4.49, 12.58], [-6.79, 8.56, 14.06], [-9.41, 5.84, 14.06], [-7.09, 5.54, 14.25], [1.69, 2.82, 14.25], [-6.41, 8.26, 16.28], [-9.79, 5.54, 16.28], [-6.71, 5.84, 16.48], [1.31, 3.12, 16.48], [2.91, 4.49, 17.95], [-8.31, 7.2, 17.95], [-6.75, 8.38, 18.19], [-9.45, 5.66, 18.19], [-5.61, 6.78, 18.48], [0.21, 4.06, 18.48], [1.29, 2.67, 20.12], [-6.76, 5.43, 20.12], [-9.08, 5.71, 20.09], [-7.17, 8.43, 20.11], [0.23, 4.04, 21.78], [-5.65, 6.75, 21.79], [-9.48, 5.66, 22.1], [-6.75, 8.4, 21.97], [-8.34, 7.21, 22.3], [2.92, 4.5, 22.27], [1.43, 3.21, 23.75], [-6.71, 5.93, 23.74], [-9.93, 5.43, 23.83], [-6.48, 8.32, 23.98], [-3.7, 2.78, 6.62], [3.7, 5.5, 6.62], [1.46, 5.89, 6.83], [-1.45, 3.18, 6.83], [-5.15, 4.52, 8.24], [-0.25, 1.8, 8.24], [-4.05, 2.98, 8.47], [4.05, 5.7, 8.48], [2.46, 6.73, 8.78], [-2.45, 4.01, 8.78], [-1.36, 2.73, 10.44], [1.36, 5.44, 10.44], [4.43, 5.73, 10.42], [-4.43, 3.01, 10.42], [-2.49, 4.06, 12.05], [2.49, 6.78, 12.05], [4.05, 5.66, 12.34], [-4.05, 2.95, 12.34], [-0.21, 1.77, 12.58], [-5.19, 4.49, 12.58], [-1.39, 3.12, 14.06], [1.39, 5.84, 14.06], [3.71, 5.54, 14.25], [-3.71, 2.82, 14.25], [-1.01, 2.82, 16.28], [1.01, 5.54, 16.28], [4.09, 5.84, 16.48], [-4.09, 3.12, 16.48], [-2.49, 4.49, 17.95], [-2.91, 1.77, 17.95], [-1.35, 2.95, 18.19], [1.35, 5.66, 18.19], [-0.21, 1.34, 18.48], [-5.19, 4.06, 18.48], [-4.09, 2.74, 20.12], [4.08, 5.44, 20.09], [1.76, 5.75, 20.11], [-1.74, 3.03, 20.14], [-5.16, 4.06, 21.79], [-0.26, 1.32, 21.7], [1.35, 5.72, 22.02], [-1.32, 2.93, 22.05], [-2.93, 1.81, 22.35], [-2.47, 4.49, 22.36], [-4.14, 3.22, 23.78], [4.03, 5.85, 23.78], [1.02, 5.56, 23.94], [-0.86, 2.73, 23.97], [-5.02, 10.62, 39.49], [-8.61, 7.01, 38.37], [-7.88, 4.5, 37.55], [-8.63, 6.99, 35.64], [-7.9, 4.47, 34.7], [-10.41, 5.21, 33.72], [-7.91, 4.45, 31.87], [-5.01, 10.63, 30.9], [-8.63, 7.06, 29.93], [-4.99, 10.62, 28.06], [-8.65, 7.11, 27.13], [-7.88, 4.49, 26.26], [-1.78, 7.36, 39.49], [-5.37, 3.75, 38.37], [0.76, 6.67, 37.55], [-5.39, 3.73, 35.64], [0.74, 6.64, 34.7], [-1.77, 7.38, 33.72], [0.73, 6.62, 31.87], [-1.77, 7.37, 30.91], [-5.36, 3.76, 29.97], [-1.79, 7.37, 28.08], [-5.33, 3.76, 27.23], [0.86, 6.5, 26.13], [-6.1, 6.27, 39.49], [-4.29, 8.09, 38.37], [-3.56, 5.58, 37.55], [-4.31, 8.07, 35.64], [-3.58, 5.55, 34.7], [-6.09, 6.3, 33.72], [-3.59, 5.54, 31.87], [-6.1, 6.29, 30.91], [-4.28, 8.13, 29.92], [-6.16, 6.26, 28.12], [-4.33, 8.08, 27.14], [-3.71, 5.63, 26.13], [1.46, 4.1, 39.49], [3.27, 5.92, 38.37], [-6.8, 8.85, 37.55], [3.25, 5.9, 35.64], [-6.82, 8.82, 34.7], [1.47, 4.12, 33.72], [-6.83, 8.8, 31.87], [1.46, 4.13, 30.92], [3.29, 5.95, 29.88], [1.45, 4.12, 28.11], [3.33, 5.88, 27.03], [-6.76, 8.77, 26.12], [-2.86, 3.01, 39.49], [-1.05, 4.83, 38.37], [-0.32, 2.32, 37.55], [-1.07, 4.81, 35.64], [-0.34, 2.29, 34.7], [-2.85, 3.04, 33.72], [-0.35, 2.27, 31.87], [-2.84, 3.01, 30.93], [-1.06, 4.88, 29.89], [-2.87, 2.99, 28.11], [-1.11, 4.89, 27.07], [-0.47, 2.43, 26.17]], "largest_force_eV_per_A": 0.035}, "notes_on_the_results": {"warnings": ["The Fermi level has reached r²SCAN's own conduction band, whose carriers hold it back, so the barriers are less sure. The edges are read just behind the relaxed atoms."]}, "run_times": ["structure search with the learned potential PET-MAD and D3 (204 atoms): 455 s on 16 vCPUs (AMD EPYC).", "r²SCAN+rVV10 potentials and edges of a bulk crystal in our DFT code (24 atoms): 9 s on 16 vCPUs (AMD EPYC).", "HSE06 band edges of a bulk crystal in our DFT code (24 atoms): 19 s on 60 vCPUs (AMD EPYC).", "r²SCAN+rVV10 relaxation of a slab in our DFT code, 3 runs (60 to 204 atoms): 83 to 669 s each on 16 vCPUs (Intel Xeon).", "r²SCAN+rVV10 single point of a slab in our DFT code (204 atoms): 528 s on 60 vCPUs (Intel Xeon).", "r²SCAN+rVV10 single point of a slab in our DFT code, 2 runs (60 to 144 atoms): 159 to 327 s each on 16 vCPUs (Intel Xeon)."]}